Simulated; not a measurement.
{"formula": "Mn3C2", "space_group": "Pnma", "property": "orbital make-up of the electronic states", "method": {"name": "r²SCAN, with Löwdin's projections of the states", "program": "our DFT code", "known_error": "In our tests on 61 crystals, our DFT code and VASP agreed within 0.05 eV on a centre and 1 point on a share nine times in ten, but another choice of orbitals often changes a share by 10 to 60% of itself, and typically moves a centre by 0.1 eV, or by 0.3 for an early metal's d and 0.7 for a metal's p."}, "notes": ["Our DFT code projects the states on free atoms' orbitals, made orthogonal by Löwdin's method, and our own script averages over energy, so counts and shares are approximate.", "A shell's centre is the mean energy of the middle 80% of its filled states, over all its element's atoms, and its marks are the means around their 10% and 90% points. Its count includes its share of the bonds, so a formally empty shell has one too.", "Energies are from the Fermi level, and states are counted down to −12 eV, or −17 for C 2p. A shell may have gaps between its marks, so its centre is a mean and needn't be a level. Weight in a distant band can pull a mark far out, and the centre too.", "Densities of states are of both spins, and are converged to about 5%, except beside narrow peaks and in dips. Those at the Fermi level are averaged over about 0.1 eV, so beside a steep edge they take in its tail.", "The rest of the states lies in shells that aren't named, such as most elements' outer s, or in no orbital, as between the atoms. Most metals' empty p shells aren't projected on, so their neighbours' counts and shares take in part of that weight.", "The remaining notes are on the crystal's structure and ground state.", "A non-collinear magnetic order, of which none was calculated, may be lower.", "r²SCAN can give a metal moments that are too large, or that the real one lacks, and can choose the wrong order."], "caution": "The crystal's structure or ground state is in some doubt; see the notes after the results.", "values": {"filled_shells": {"Mn 3d": {"electrons_per_atom": 5.6, "centre_eV": -2.99, "lower_mark_eV": -5.8, "upper_mark_eV": -0.8}, "C 2p": {"electrons_per_atom": 3.5, "centre_eV": -4.77, "lower_mark_eV": -6.9, "upper_mark_eV": -1.8}}, "states_at_the_fermi_level_per_eV_per_atom": 0.46, "mean_states_per_eV_per_atom_in_ranges_from_the_fermi_level": {"−1.5 to 0 eV": 0.57, "−0.3 to 0 eV": 0.46, "0 to 0.3 eV": 0.42, "0 to 1.5 eV": 0.59}, "shares_at_the_fermi_level_percent": {"Mn 3d": 79, "C 2p": 15, "the rest": 5}, "states_at_the_fermi_level_per_eV_per_atom_of_its_element": {"Mn 3d": 0.61, "C 2p": 0.18}}, "structure": {"cell": {"a": 5.724, "b": 2.84, "c": 11.264}, "sites": [["Mn", "4c", 0.0379, 0.25, 0.0979], ["Mn", "4c", 0.1656, 0.25, 0.7286], ["Mn", "4c", 0.3648, 0.25, 0.9281], ["C", "4c", 0.0993, 0.25, 0.2856], ["C", "4c", 0.2337, 0.25, 0.5445]], "relaxed_in": "r²SCAN", "starting_structure": "a guess, made by putting other elements into another crystal's structure, and relaxing or resizing it with learned potentials"}, "ground_state": {"method": "r²SCAN", "program": "our DFT code", "energy_above_hull_meV_per_atom": 86, "magnetic_order": "antiferromagnetic", "kind_of_order_is_decided_in_this_method": false}, "notes_on_the_results": {"notes": ["Within 1.5 eV of the Fermi level the density of states, per eV and atom and averaged over about 0.1 eV, is highest (0.96) at the lower end of that range. Within 1.5 eV of the Fermi level it is lowest (0.39) at +0.20 eV.", "The remaining notes are on the crystal's structure and ground state.", "The magnetic order is undecided, since the lowest states are too close to rank with confidence.", "In its magnetic order, a distortion strains the crystal by up to 0.5% and shifts atoms by up to 0.02 Å, which is averaged out in the structure that is given."]}, "run_times": {"this_property": ["Our DFT code, r²SCAN single point with density of states (20 atoms, 288 k-points, 1,656-point k-mesh for the density of states, spin-polarised): 6.5 min on 16 vCPUs (AMD EPYC)."]}}